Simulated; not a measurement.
{"reaction": "Pt(acac)2 + H2O2 → Pt(acac)(OOH) + Hacac", "what": "Protolysis in the gas: the OOH of H2O2 takes the place of acac on Pt, and that leaves with its H.", "abbreviations": {"Hacac": "acetylacetone (enol), C5H8O2", "acac": "acetylacetonate, C5H7O2"}, "about": "One reaction of two uncharged molecules in the gas. The first is a precursor for atomic layer or chemical vapour deposition, a fragment of one or the product of its earlier exchanges, and the other a co-reactant, etchant, by-product or radical that it may meet. Such reactions run where doses overlap, and are only analogues of those on a surface. The reaction was listed by rule, so the same pair may react faster in another way, and its molecules may never have been made. Each is taken as a monomer, though some, such as BH3 and many of Al's, dimerise. Formulas show which atoms are joined, and no multiple bonds.", "method": {"program": "PySCF 2.15.1, in Gaussian basis sets with density fitting. Elements beyond Kr have scalar-relativistic core potentials, and lighter ones no relativity.", "search": "The learned potential OrbMol-v2 searched each molecule's shapes, conformers and spins. It sought the path from random guesses with the bonds half made, and by drawing the free molecules together, and followed each saddle down on both sides. Isomers of one complex are taken to interconvert freely.", "structures": "The lowest few forms of each molecule and the lowest path's saddles were relaxed in ωB97X-D3(BJ), in def2-TZVP with def2-SVP on C and H. So were that path's intermediates, and the reactants' complex and the deepest one where the potential binds them by over 34 kJ/mol, in one whole spin. That functional also gave the harmonic vibrations (by finite differences), the dipoles, the Mayer bond orders and the Hirshfeld charges, whose free atoms are spherical, spin-restricted Hartree–Fock ones.", "energies": "Single points on those structures in def2-TZVPD, with no counterpoise correction. ωB97M-V is the main method, and each molecule has the spin that is lowest in it. Open shells are unrestricted, and so is a singlet saddle, pair's complex or molecule with a partly filled d shell, where ωB97X-D3(BJ) finds that lower. Those states were tested for stability only in that functional, from which the others start. The d⁰ molecules of Cr, Ru and Os were tested too, unless a doubt says otherwise, but are taken as open shells only where all four functionals prefer that by 8 kJ/mol or more, since exact exchange favours it. Other singlet molecules are restricted and untested. r²SCAN has no exact exchange, and usually puts barriers too low. Spin–orbit coupling is left out, but for the levels of free O, OH and halogen atoms, which are from separate first-order PBE0 runs in our DFT code.", "thermal_terms": "Ideal gases at 1 bar, of rigid rotors with unscaled harmonic vibrations, each in one conformer. The entropy of modes under about 100 cm⁻¹ is damped by Grimme's formula. All the methods share these terms.", "rates": "Transition-state theory from the free reactants over each saddle, with Eckart's tunnelling. That is in series with their meeting, as hard spheres 5 Å across, and with the products' parting, by detailed balance with such a meeting (or for a single product, with its falling apart at kT/h). They're forward rates, in the limit of high pressure, with any complex in a steady state. An error of 10 kJ/mol changes one eightfold at 300 °C. The shared entropies' error can be tenfold too, and isn't in the spread."}, "known_errors": ["Against measurements on small molecules, ωB97M-V missed three of our five marks. Its reaction enthalpies are off by 7 kJ/mol on average (8%) in 27 cases with no transition metal, which passed, and by 20 (24%) in 14 with one, which missed. Its 16 rates of abstraction are off threefold on average, which passed. Its 12 other rates are off twentyfold, and their changes between like cases by 106%, which missed. The worst are its only two of transition metals: Ti(NMe2)4 with NH3 is ten million times too slow, for no known reason, and Fe(CO)4 with H2, which changes spin, 20,000 times too fast. Its 20 activation energies are off by 7 kJ/mol (42%), which missed. In that order CCSD(T), which lacks that Ti case, is off by 6%, 16%, elevenfold, eightfold and 21%. Four more cases have no calculated rate. Nearly all the rates are of silanes and germanes, and none is of Mo, W, Ru, Rh or Ir, nor of an exchange between centres, a silylation, an addition to an oxo or a transfer of O.", "In 47 random cases with a rate, most of them small, a separate search from other random starts gave one over ten times higher in 1 (2%), by 300,000 times, and over ten times lower in 2.", "DFT refines only the potential's lowest saddle for a stage, unless that fails. "], "molecules": {"Pt(acac)2": {"spin": "singlet", "reacting_bonds": ["Pt–O 1.99 Å, order 0.60; summed over that group's 2 donor atoms, 1.21"], "charges_e": ["Pt +0.34"], "dipole_D": 0.0, "symmetry_number": 4}, "H2O2": {"spin": "singlet", "reacting_bonds": ["H–O 0.97 Å, order 0.98"], "dipole_D": 1.85, "symmetry_number": 2}, "Pt(acac)(OOH)": {"spin": "singlet", "reacting_bonds": ["Pt–O 1.98 Å, order 0.67; summed over that group's 2 donor atoms, 1.10"], "charges_e": ["Pt +0.30"], "dipole_D": 3.93, "symmetry_number": 1}, "Hacac": {"spin": "singlet", "reacting_bonds": ["H–O 1.01 Å, order 0.86"], "dipole_D": 3.23, "symmetry_number": 1}}, "reaction_enthalpy_at_298_K_kJ_mol": {"ωB97M-V": 127.7, "PW6B95-D3(BJ)": 125.5, "PBE0-D3(BJ)": 129.0, "r²SCAN-D4": 124.7, "range": "4.3 kJ/mol, 3% of their mean size", "signs": "agree"}, "of_which_zero_point_kJ_mol": 0.7, "reaction_entropy_at_298_K_J_mol_K": 40.7, "ωB97M-V_reaction_free_energy_at_1_bar_kJ_mol": {"100 °C": 112.0, "200 °C": 107.3, "300 °C": 102.5, "400 °C": 97.7}, "paths": [{"whole_spin": "singlet", "tries": 180, "path": "The lowest that one search found. A lower one may exist.", "another_search": "Those tries were in two searches, and the other's path is 3.5 powers of ten slower at 300 °C in ωB97M-V.", "stages": [{"imaginary_mode_cm-1": "223i", "enthalpy_over_the_free_reactants_at_298_K_kJ_mol": {"ωB97M-V": 37.1, "PW6B95-D3(BJ)": 42.6, "PBE0-D3(BJ)": 32.6, "r²SCAN-D4": 23.4, "range": "19.2 kJ/mol, 57% of their mean size", "signs": "agree"}, "of_which_zero_point_kJ_mol": -4.0, "entropy_at_298_K_J_mol_K": -153.3, "parting": ["Pt–O 2.00 Å, order 0.55; summed over that group's 2 donor atoms, 0.59", "H–O 1.13 Å, order 0.63"], "forming": ["Pt–O 2.02 Å, order 0.56; summed over that group's 2 donor atoms, 0.62", "H–O 1.27 Å, order 0.43"], "charge_on_the_first_reactants_atoms_e": 0.0, "structure_Å": "Pt 0.00 0.00 0.00; C 1.41 0.22 4.02; H 1.68 -0.45 4.85; H 2.21 0.96 3.87; H 0.49 0.78 4.27; C 1.19 -0.52 2.71; O 0.92 0.28 1.75; C 1.29 -1.92 2.74; H 1.35 -2.33 3.74; C 1.40 -2.90 1.72; C 1.38 -4.35 2.16; H 2.34 -4.82 1.89; H 1.20 -4.48 3.24; H 0.59 -4.88 1.60; O 1.57 -2.75 0.48; C -3.85 1.36 1.16; H -4.01 0.66 1.99; H -4.79 1.50 0.61; H -3.54 2.32 1.59; C -2.75 0.84 0.28; O -1.63 0.68 0.89; C -3.00 0.57 -1.08; H -4.01 0.76 -1.44; C -2.06 0.09 -2.01; C -2.49 -0.15 -3.44; H -2.33 -1.21 -3.69; H -1.85 0.44 -4.11; H -3.54 0.12 -3.61; O -0.84 -0.19 -1.78; O 1.68 -0.75 -0.83; H 1.72 -1.68 -0.18; O 2.87 -0.05 -0.46; H 2.58 0.88 -0.53"}], "lowest_complexes_found": [{"what": "the reactants' complex", "enthalpy_over_the_free_reactants_at_298_K_kJ_mol": {"ωB97M-V": -33.9, "PW6B95-D3(BJ)": -29.7, "PBE0-D3(BJ)": -32.9, "r²SCAN-D4": -34.5, "range": "4.8 kJ/mol, 15% of their mean size", "signs": "agree"}, "entropy_at_298_K_J_mol_K": -144.0, "parting": ["Pt–O 1.99 Å, order 0.61; summed over that group's 2 donor atoms, 1.18", "H–O 0.98 Å, order 0.96"], "forming": ["Pt–O 4.08 Å, order 0.00", "H–O 1.97 Å, order 0.03"], "charge_on_the_first_reactants_atoms_e": 0.15}]}], "rates": {"caution": "Some of these results are doubtful; see the notes after them.", "°C": [100, 200, 300, 400], "log10_rate_constant_cm3_per_molecule_and_s": {"ωB97M-V": [-25.3, -21.4, -18.9, -17.4], "PW6B95-D3(BJ)": [-25.0, -21.2, -18.8, -17.6], "PBE0-D3(BJ)": [-25.5, -21.5, -19.0, -17.3], "r²SCAN-D4": [-24.9, -21.1, -18.6, -16.9], "range": [0.6, 0.4, 0.4, 0.7]}, "ωB97M-V_log10_chance_per_collision": [-15.9, -12.0, -9.6, -8.1], "ωB97M-V_limited_at_300_°C_by": "the products' parting, so this is only a ceiling, and the need to line up can make the real rate far lower", "ωB97M-V_tunnelling_factor_at_the_highest_saddle": [1.0, 1.0, 1.0, 1.0], "notes_on_the_results": {"caution": ["The other search's path has a saddle, whose enthalpy in ωB97M-V is +89 kJ/mol over the free reactants, and gives a log10 rate constant of -22.4 at 300 °C. The path here may go through as narrow a pass, whose entropy its ceiling leaves out, so the real rate may be as low as that."]}}, "doubts": ["Some of these results are doubtful; see the notes after them."], "notes_on_the_results": {"doubts": ["On the potential the singlet saddle's descent towards the reactants stops in a strained form, about 26 kJ/mol over them. The way between the two wasn't sought, so the barrier may be higher.", "Only one of the two searches found the lowest saddle, and it found no other near it. So this pair's saddles are easily missed, and a far lower one may exist.", "The other search's path has a saddle, whose enthalpy in ωB97M-V is +89 kJ/mol over the free reactants, and gives a log10 rate constant of -22.4 at 300 °C. The path here may go through as narrow a pass, whose entropy its ceiling leaves out, so the real rate may be as low as that."]}, "run_times": ["search over shapes, conformers and spins, with the learned potential OrbMol-v2 (29 atoms): 145 s on 16 vCPUs (AMD EPYC).", "ωB97X-D3(BJ) relaxations and vibrations, and single points in four functionals, in PySCF (29 atoms): 3,255 s on 16 vCPUs (AMD EPYC).", "search over shapes, conformers and spins, with the learned potential OrbMol-v2, 3 runs (4 to 18 atoms): 14 to 102 s each on 4 vCPUs (AMD EPYC).", "ωB97X-D3(BJ) relaxations and vibrations, and single points in four functionals, in PySCF (4 atoms): 23 s on 4 vCPUs (AMD EPYC).", "ωB97X-D3(BJ) relaxations and vibrations, and single points in four functionals, in PySCF, 2 runs (15 to 18 atoms): 399 to 3,385 s each on 8 vCPUs (AMD EPYC).", "search for a reaction's path, with the learned potential OrbMol-v2, 2 runs (33 atoms): 2,466 to 2,734 s each on 16 vCPUs (AMD EPYC).", "ωB97X-D3(BJ) saddle search and vibrations, and single points in four functionals, in PySCF, 2 runs (33 atoms): 7,005 to 13,610 s each on 32 vCPUs (Intel Xeon).", "ωB97X-D3(BJ) relaxation of a complex, its vibrations, and single points in four functionals, in PySCF, 2 runs (33 atoms): 4,010 to 5,846 s each on 32 vCPUs (AMD EPYC)."]}